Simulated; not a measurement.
{"formula": "AgGa(SeO3)2", "space_group": "Pnma", "property": "Bader charges", "method": {"name": "r²SCAN, with Bader's analysis of the density", "program": "our DFT code", "known_error": "In our tests on over 100 crystals, our DFT code's and VASP's mean charges of an element differed by 0.01 e in the median, and by about 0.3 e at most, in perchlorates, where our DFT code's match a calculation with all the electrons."}, "notes": ["A Bader charge is not an oxidation state: in a salt it's usually smaller, and in an alloy it also counts how the atoms share the space.", "Our own script averages the atoms' charges, and gives any maximum of the density on a bond between two like atoms of a non-metal or metalloid to those atoms.", "The remaining notes are on the crystal's structure and ground state.", "r²SCAN puts Cu's and Ag's filled d levels too high, so such a compound's gap is typically 0.8 to 1.5 eV too narrow, and can close."], "values": {"mean_charges_e": {"Ag": 0.74, "Ga": 2.08, "Se": 2.07, "O": -1.16}, "mean_basin_volumes_Å3": {"Ag": 19.1, "Ga": 7.0, "Se": 14.4, "O": 12.8}}, "structure": {"cell": {"a": 12.617, "b": 5.34, "c": 7.813}, "sites": [["Ag", "4c", 0.1227, 0.25, 0.0169], ["Ga", "4c", 0.3972, 0.25, 0.1991], ["Se", "4c", 0.2051, 0.25, 0.4846], ["Se", "4c", 0.436, 0.25, 0.7882], ["O", "4c", 0.3361, 0.25, 0.43], ["O", "4c", 0.481, 0.25, 0.9923], ["O", "8d", 0.0059, 0.0078, 0.8001], ["O", "8d", 0.2106, -0.0001, 0.6215]], "relaxed_in": "r²SCAN", "starting_structure": "a guess, made by putting other elements into another crystal's structure, and relaxing or resizing it with learned potentials"}, "ground_state": {"method": "r²SCAN", "program": "our DFT code", "energy_above_hull_meV_per_atom": 0, "magnetic_order": "none"}, "run_times": {"this_property": ["Our DFT code, r²SCAN single point with Bader charges (40 atoms, 105 k-points): 25 s on 16 vCPUs (AMD EPYC)."]}}